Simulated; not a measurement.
{"formula": "TiPt5Si", "space_group": "P4/mmm", "property": "Bader charges", "method": {"name": "r²SCAN, with Bader's analysis of the density", "program": "our DFT code", "known_error": "In our tests on over 100 crystals, our DFT code's and VASP's mean charges of an element differed by 0.01 e in the median, and by about 0.3 e at most, in perchlorates, where our DFT code's match a calculation with all the electrons."}, "notes": ["Sites are numbered by element in the order of the structure's list, and are given only where an element's atoms differ by 0.05 e or more.", "A Bader charge is not an oxidation state: in a salt it's usually smaller, and in an alloy it also counts how the atoms share the space.", "Our own script averages the atoms' charges, and gives any maximum of the density on a bond between two like atoms of a non-metal or metalloid to those atoms.", "Electrons between the atoms, as in an electride, count as an atom's unless the density has a maximum there.", "The values leave out spin–orbit coupling."], "values": {"mean_charges_e": {"Ti": 1.72, "Pt": -0.65, "Si": 1.51}, "charges_of_unlike_sites_e": {"Pt1": -0.55, "Pt2": -0.67}, "mean_basin_volumes_Å3": {"Ti": 8.8, "Pt": 18.0, "Si": 7.8}}, "structure": {"cell": {"a": 3.949, "c": 6.827}, "sites": [["Ti", "1a", 0, 0, 0], ["Pt", "1c", 0.5, 0.5, 0], ["Pt", "4i", 0, 0.5, 0.2844], ["Si", "1d", 0.5, 0.5, 0.5]], "relaxed_in": "r²SCAN", "starting_structure": "a guess, made by putting other elements into another crystal's structure, and relaxing or resizing it with learned potentials"}, "ground_state": {"method": "r²SCAN", "program": "our DFT code", "energy_above_hull_meV_per_atom": 0, "magnetic_order": "none"}, "run_times": {"this_property": ["Our DFT code, r²SCAN single point with Bader charges (7 atoms, 810 k-points): 26 s on 4 vCPUs (AMD EPYC)."]}}